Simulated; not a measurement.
{"formula": "LaNiAuGe2", "space_group": "I-4m2", "property": "orbital make-up of the electronic states", "method": {"name": "r²SCAN, with Löwdin's projections of the states", "program": "our DFT code", "known_error": "In our tests on 61 crystals, our DFT code and VASP agreed within 0.05 eV on a centre and 1 point on a share nine times in ten, but another choice of orbitals often changes a share by 10 to 60% of itself, and typically moves a centre by 0.1 eV, or by 0.3 for an early metal's d and 0.7 for a metal's p."}, "notes": ["Our DFT code projects the states on free atoms' orbitals, made orthogonal by Löwdin's method, and our own script averages over energy, so counts and shares are approximate.", "A shell's centre is the mean energy of the middle 80% of its filled states, over all its element's atoms, and its marks are the means around their 10% and 90% points. Its count includes its share of the bonds, so a formally empty shell has one too.", "Energies are from the Fermi level, and states are counted down to −12 eV, or −17 for La 5d, Ge 4s and Ge 4p. A shell may have gaps between its marks, so its centre is a mean and needn't be a level. Weight in a distant band can pull a mark far out, and the centre too.", "Densities of states are of both spins, and are converged to about 5%, except beside narrow peaks and in dips. Those at the Fermi level are averaged over about 0.1 eV, so beside a steep edge they take in its tail.", "The rest of the states lies in shells that aren't named, such as most elements' outer s, or in no orbital, as between the atoms. Most metals' empty p shells aren't projected on, so their neighbours' counts and shares take in part of that weight.", "The d shell of La is wide enough to take in part of the neighbours' states, so its weight in the filled states and at the Fermi level can be too high.", "The f shell of La is empty in the free atom, so its count is mixed in from other states, and its weight in the filled states and at the Fermi level depends much on the projection.", "These states are calculated without spin–orbit coupling, which would split Au 5d."], "caution": "The crystal's structure or ground state is in some doubt; see the notes after the results.", "structure": {"cell": {"a": 4.319, "c": 10.251}, "sites": [["La", "2a", 0, 0, 0], ["Ni", "2c", 0, 0.5, 0.25], ["Au", "2d", 0, 0.5, 0.75], ["Ge", "4e", 0, 0, 0.3765]], "relaxed_in": "r²SCAN", "starting_structure": "a guess, made by putting other elements into a known structure and scaling its cell"}, "values": {"filled_shells": {"La 5d": {"electrons_per_atom": 2.2, "centre_eV": -2.66, "lower_mark_eV": -8.2, "upper_mark_eV": -0.4}, "La 4f": {"electrons_per_atom": 0.2, "centre_eV": -2.0, "lower_mark_eV": -6.1, "upper_mark_eV": -0.2}, "Ni 3d": {"electrons_per_atom": 8.9, "centre_eV": -1.47, "lower_mark_eV": -2.6, "upper_mark_eV": -0.5}, "Au 5d": {"electrons_per_atom": 9.5, "centre_eV": -5.56, "lower_mark_eV": -6.6, "upper_mark_eV": -3.5}, "Ge 4s": {"electrons_per_atom": 1.4, "centre_eV": -9.08, "lower_mark_eV": -10.8, "upper_mark_eV": -3.3}, "Ge 4p": {"electrons_per_atom": 3.0, "centre_eV": -3.42, "lower_mark_eV": -6.7, "upper_mark_eV": -0.8}}, "states_at_the_fermi_level_per_eV_per_atom": 0.43, "mean_states_per_eV_per_atom_in_ranges_from_the_fermi_level": {"−1.5 to 0 eV": 1.04, "−0.3 to 0 eV": 0.54, "0 to 0.3 eV": 0.41, "0 to 1.5 eV": 0.33}, "shares_at_the_fermi_level_percent": {"Ni 3d": 32, "Ge 4p": 24, "La 5d": 23, "Au 5d": 5, "La 4f": 4, "Ge 4s": 4, "the rest": 7}, "states_at_the_fermi_level_per_eV_per_atom_of_its_element": {"La 5d": 0.49, "La 4f": 0.088, "Ni 3d": 0.7, "Au 5d": 0.11, "Ge 4s": 0.041, "Ge 4p": 0.26}}, "ground_state": {"method": "r²SCAN", "program": "our DFT code", "energy_above_hull_meV_per_atom": 101, "magnetic_order": "none"}, "notes_on_the_results": {"notes": ["Within 1.5 eV of the Fermi level the density of states, per eV and atom and averaged over about 0.1 eV, is highest (1.90) at −1.45 eV. It stays above half of that from −1.58 to −1.12 eV, which reaches beyond those 1.5 eV. Within 1.5 eV of the Fermi level it is lowest (0.18) at +0.90 eV.", "The remaining notes are on the crystal's structure and ground state.", "The crystal lies 101 meV per atom above another structure of this formula, one built by analogy with a form of LaNiCuGe₂, in space group P4/nmm."]}, "run_times": {"this_property": ["Our DFT code, r²SCAN single point with density of states (5 atoms, 9×9×9 k-mesh, 17×17×17 k-mesh for the density of states): 89 s on 4 vCPUs (Intel Xeon)."]}}